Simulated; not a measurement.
{"formula": "RbPaOBr4", "space_group": "C2/m", "property": "effective masses", "method": {"name": "r²SCAN+rVV10 without spin–orbit coupling or phonons, as the bare bands' conductivity masses, averaged over each edge's carriers at 300 K", "program": "The DFT code and BoltzTraP2 26.3.1"}, "notes": ["The layers lie in the bc plane.", "A carrier's mass is the harmonic mean over directions.", "The distance to the next band is the least at one k-point, among the states within 0.1 eV of the edge.", "A density-of-states mass gives the effective density of states at 300 K, and can lie under the conductivity mass where a band isn't parabolic.", "Values are capped at 50 mₑ. A heavier mass is only rough, and the interpolation's noise can make it far too light.", "In reality an actinide's 5f bands are much changed by spin–orbit coupling and by correlation, which are left out, so the figures for any edge that is made of them are only a rough guide.", "Coordinates of k are in the reciprocal axes of the conventional cell.", "The remaining notes are on the crystal's structure and ground state.", "Few compounds of Pa have been made, so a missing competing phase is likelier than usual.", "Where empty 5f levels set the gap, that in r²SCAN+rVV10 can be far narrower than a hybrid functional's, and we haven't tested it against measurement.", "With spin–orbit coupling a gap in r²SCAN+rVV10 is usually too narrow, so it needn't be nearer the real one than the gap without."], "caution": "Some of these results are doubtful; see the notes after them.", "structure": {"cell": {"a": 13.424, "b": 4.164, "c": 8.195, "beta": 108.15}, "sites": [["Rb", "2a", 0, 0, 0], ["Pa", "2d", 0, 0.5, 0.5], ["O", "2c", 0, 0, 0.5], ["Br", "4i", 0.3496, 0, 0.1801], ["Br", "4i", 0.3533, 0, 0.672]], "relaxed_in": "r²SCAN+rVV10", "starting_structure": "a guess, made by putting other elements into another crystal's structure, and relaxing or resizing it with learned potentials"}, "values": {"electron_mass_mₑ": 34, "electron_masses_by_direction_mₑ": {"along b": 12, "at 8° from c": "over 50", "at 8° from the normal to the bc plane": "over 50"}, "electron_mass_within_layers_mₑ": 23, "electron_density_of_states_mass_mₑ": 20, "effective_density_of_conduction_states_at_300_K_per_cm3": 2.3e+21, "conduction_bottom_at": "zone-boundary point k = (0.5, 0.5, 0)", "distance_to_the_next_conduction_band_eV": 0.2, "hole_mass_mₑ": 1.5, "hole_masses_by_direction_mₑ": {"along b": 0.72, "at 2° from a": 2.8, "at 2° from the normal to the ab plane": 4.0}, "hole_mass_within_layers_mₑ": 1.2, "hole_density_of_states_mass_mₑ": 1.9, "effective_density_of_valence_states_at_300_K_per_cm3": 6.7e+19, "valence_top_at": "Γ", "distance_to_the_next_valence_band_eV": 0.05}, "ground_state": {"method": "r²SCAN+rVV10", "program": "dft", "energy_above_hull_meV_per_atom": 0, "magnetic_order": "none"}, "notes_on_the_results": {"notes": ["Electrons, whose edge lies at the zone-boundary point k = (0.5, 0.5, 0): 12.0 mₑ along b, 320 at 8° from c and 990 at 8° from the normal to the bc plane, with a harmonic mean of 34.4. Within the layers the mass runs from 12.0 mₑ along b to 320 along c, with a harmonic mean of 23.2, or 19.4 with the heavier counted as 50. Their density-of-states mass, with all bands and valleys, is 20.1 mₑ. At the edge's own wavevector, the next band lies 0.20 eV higher. Among the states within 0.1 eV of the edge, that vertical distance is no smaller."], "on_the_method": {"known_error": "We have no test on bands as narrow as its electrons', whose masses depend strongly on the functional, and whose real carriers often hop as small polarons."}}, "run_times": {"this_property": ["r²SCAN+rVV10 single point with band energies (7 atoms, 60 k-points, bands at 72 k-points): 20 s on 4 vCPUs (Intel Xeon).", "r²SCAN+rVV10 single point with band energies, 4 runs (7 atoms, 60 k-points): from 4 s (bands at 320 k-points) to 13 s (bands at 295 k-points) on 16 vCPUs, summing to 29 s.", "BoltzTraP2, band interpolation and Boltzmann transport (7 atoms, 9 bands, 586 irreducible k-points): 10 s on 4 vCPUs (AMD EPYC).", "Together these used 9.7 vCPU-minutes."]}}